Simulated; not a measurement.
{"property": "ideal tensile strength", "host": "Ru", "host_structure": "hcp", "load": "tension along [0 0 0 1]", "guest": "Hf on 1 of 16 Ru sites", "cell": "Ru15Hf", "series": ["The ideal strength of hcp Ru in tension along [0 0 0 1], with a guest on 1 of 16 Ru sites", "The ideal strength of hcp Ru in tension along [0 0 0 1], by its share of Hf on Ru sites"], "definition": "The crystal is stretched along [0 0 0 1], which is z, with its atoms and the other five stresses relaxed. The x axis is along [2 -1 -1 0]. The guests form an ordered, neutral superlattice, whether or not so much would dissolve. Its planes of guests can set the peak, so a random solution's strength may be quite different. The ideal strength is the first peak of the true stress against the engineering strain, along a path that keeps the cell's periodicity and the symmetry that the load leaves. It is an upper bound for a crystal with no defects, and real ones usually fail far below it.", "method": "r²SCAN, PBEsol and RPBE each relaxed the crystal and followed its own path, in VASP 6.6.1 (a patched build), in a cell of 16 atoms with 486 k-points and Methfessel–Paxton smearing of 0.2 eV. All values are from plane waves to 600 eV and the PAW datasets Ru_sv_GW and Hf_sv_GW. Stresses were corrected for the basis's Pulay stress. An optimiser of ours relaxed whatever the load's symmetry leaves free, until what was left should change the stress by about 1% or 0.02 GPa, though a point, even the peak, can be some 6% high where the crystal is about to give way. The highest point was then nudged, within that symmetry, and relaxed again more tightly. A fall of under 2% or 0.12 GPa isn't counted as a peak. The peak is the highest calculated point, so its strain can be off by half a step, and its stress can be about 2% low. The runs had no spin. With no load, the cell was also relaxed from a shake, which found nothing over 0.015 eV lower. The pure host that it's compared with was followed in the same supercell, with only the symmetry of the guest's site, so that it too can give way by a soft phonon that those allow. The pure host's path, on its own usual k-mesh, was tested near its highest stress, and further back if it was unstable there. The test took the phonons by finite displacements (Phonopy), at the 18 wavevectors of a supercell of 36 atoms with 216 k-points, and long waves in every direction from the elastic constants under that stress. It misses instabilities at other wavevectors, and any that has healed by that strain. Wavevectors are in the conventional cell's reciprocal vectors. There is no spin–orbit coupling, zero-point motion or temperature.", "known_errors": "Values of this sort haven't been checked against measurements. In a sample of cases, a finer k-mesh with less smearing moved most peaks by under 1%, but several metals' by up to 7%. Where a curve pauses, the mesh can also decide whether that pause counts as the first peak, and so change the value severalfold. Single points in a second code, our DFT code, on the same structures gave most peak stresses within 2%, and all over 1 GPa within 6%. A metal's first slope is less certain than its peak. In tests of a metal with a guest, the finer mesh moved changes from the pure host of under 20% by up to 2 percentage points, so a smaller change means little.", "doubts": ["Some of these results are doubtful; see the notes after them."], "peak_stress_GPa": {"r2SCAN": 34.1, "PBEsol": 36.7, "RPBE": 30.5}, "agreement": "The methods span 6.2 GPa, or 18% of their mean size.", "strain_at_the_peak_percent": {"r2SCAN": 12.5, "PBEsol": 12.5, "RPBE": 12.5}, "how_the_path_ends": {"r2SCAN, PBEsol and RPBE": "The stress passes through a smooth peak."}, "earlier_instability": "Whether a distortion that the path forbids sets in earlier wasn't tested. In r²SCAN, in the pure host, the path becomes unstable at about 7.2% strain and 34.7 GPa, which is 65% of its highest stress of 53.2 in its own cell, by a soft phonon at q = (0, 0.333, 0). So the guest's cell may not reach its peak either.", "pure_host_peak_stress_on_the_same_k_points_GPa": {"r2SCAN": 45.5, "PBEsol": 47.7, "RPBE": 39.8}, "change_from_the_pure_host_percent": {"r2SCAN": -24.9, "PBEsol": -23.0, "RPBE": -23.4}, "agreement_on_the_change": "The methods agree on the sign. They span 1.9 percentage points, or 8% of their mean size.", "unstrained_crystal": {"space_group": "P-6m2 (187)", "conventional_cell_to_which_the_indices_refer_as_a_mean_over_the_supercell": {"r2SCAN": {"a_ang": 2.723, "c_ang": 4.32, "gamma": 120.0}, "PBEsol": {"a_ang": 2.71, "c_ang": 4.304, "gamma": 120.0}, "RPBE": {"a_ang": 2.755, "c_ang": 4.372, "gamma": 120.0}}, "volume_that_the_guest_adds_good_to_about_1_r2SCAN_ang3": 6.1, "structure_r2SCAN": {"cell_ang": [[5.446, 0.0, 0.0], [-2.723, 4.717, 0.0], [0.0, 0.0, 8.64]], "atoms_ang": ["Ru 1.388 0.771 3.309", "Ru 0.000 1.572 5.400", "Ru 1.388 0.771 7.490", "Ru -1.375 3.923 1.080", "Ru 0.000 3.175 3.309", "Ru -1.400 3.908 5.400", "Ru 0.000 3.175 7.490", "Ru 2.723 1.588 1.080", "Ru 4.058 0.771 3.309", "Ru 2.723 1.616 5.400", "Ru 4.058 0.771 7.490", "Ru 1.375 3.923 1.080", "Ru 2.723 3.144 3.215", "Ru 1.400 3.908 5.400", "Ru 2.723 3.144 7.585", "Hf 0.000 1.572 1.080"]}}, "path_r2SCAN": {"columns": ["strain_percent", "stress_GPa", "energy_meV_per_atom", "volume_change_percent", "strain_along_x_percent", "strain_along_y_percent", "the_Ru–Ru_bond_that_stretches_most_ang"], "rows": ["0.0 | -0.01 | 0.0 | 0.0 | 0.0 | 0.0 | 2.666", "1.0 | 4.95 | 2.1 | 0.5 | -0.2 | -0.2 | 2.683", "2.5 | 11.8 | 12.9 | 1.3 | -0.6 | -0.6 | 2.71", "5.0 | 21.7 | 48.7 | 2.8 | -1.1 | -1.1 | 2.758", "7.5 | 29.7 | 103.0 | 4.3 | -1.5 | -1.5 | 2.813", "10.0 | 33.9 | 170.2 | 5.8 | -1.9 | -1.9 | 2.921", "12.5 | 34.1 | 241.0 | 7.2 | -2.4 | -2.4 | 3.05", "15.0 | 33.4 | 310.2 | 8.6 | -2.8 | -2.8 | 3.148"]}, "path_PBEsol_strain_percent_and_stress_GPa": "0.0 0.03; 1.0 5.14; 2.5 12.3; 5.0 22.5; 7.5 30.8; 10.0 35.8; 12.5 36.7; 15.0 36.4; 17.5 35.3", "path_RPBE_strain_percent_and_stress_GPa": "0.0 0.01; 1.0 4.41; 2.5 10.5; 5.0 19.2; 7.5 26.1; 10.0 29.9; 12.5 30.5; 15.0 30.3; 17.5 29.3", "at_the_highest_stress_r2SCAN": {"space_group": "P-6m2 (187)", "stresses_xx_yy_zz_yz_xz_xy_GPa_tension_positive": [-0.03, -0.03, 34.1, 0.0, 0.0, 0.0], "bonds_in_the_cell_with_their_lengths_unstrained_and_here_ang": ["6 Ru–Ru: 2.67 to 3.05", "12 Ru–Ru: 2.72 to 3.06", "6 Ru–Hf: 2.75 to 3.07", "12 Ru–Ru: 2.62 to 2.70", "6 Ru–Ru: 2.63 to 2.70", "6 Ru–Ru: 2.64 to 2.69", "12 Ru–Ru: 2.72 to 2.70", "5 more sets", "3 Ru–Ru: 2.80 to 2.72", "6 Ru–Ru: 2.78 to 2.68", "3 Ru–Ru: 2.75 to 2.65"], "structure": {"cell_ang": [[5.316, 0.0, 0.0], [-2.658, 4.604, 0.0], [0.0, 0.0, 9.72]], "atoms_ang": ["Ru 1.342 0.760 3.866", "Ru 0.000 1.535 6.075", "Ru 1.342 0.760 8.284", "Ru -1.325 3.839 1.215", "Ru 0.000 3.084 3.866", "Ru -1.359 3.819 6.075", "Ru 0.000 3.084 8.284", "Ru 2.658 1.530 1.215", "Ru 3.974 0.760 3.866", "Ru 2.658 1.569 6.075", "Ru 3.974 0.760 8.284", "Ru 1.325 3.839 1.215", "Ru 2.658 3.069 3.419", "Ru 1.359 3.819 6.075", "Ru 2.658 3.069 8.730", "Hf 0.000 1.535 1.215"]}}, "notes_on_the_results": {"doubts": ["At the highest stress, r²SCAN has a state with moments of up to 0.46 μB that is 7.6 meV an atom lower. On the same structure its stress is about 31.6 GPa, against 34.1 without spin."]}, "run_times": ["r²SCAN relaxation of the crystal, in VASP, 2 runs (2 atoms): 38 to 491 s each on 16 vCPUs (AMD EPYC).", "r²SCAN relaxations of the crystal with its guest, in VASP (16 atoms): 3,407 s on 32 vCPUs (Intel Xeon).", "r²SCAN relaxations along the path, in VASP, 11 runs (16 atoms): 1,286 to 2,031 s each on 32 vCPUs (AMD EPYC, Intel Xeon).", "r²SCAN relaxations along the path, in VASP (2 atoms): 994 s on 16 vCPUs (AMD EPYC).", "r²SCAN phonons and stiffness of the unstrained crystal, in VASP (36 atoms): 9,406 s on 32 vCPUs (AMD EPYC).", "r²SCAN phonons and stiffness of the strained crystal, in VASP, 4 runs (36 atoms): 5,567 to 13,178 s each on 32 vCPUs (AMD EPYC, Intel Xeon).", "r²SCAN relaxation of the crystal, in VASP (16 atoms): 401 s on 32 vCPUs (Intel Xeon).", "r²SCAN single point at the peak, and a trial of moments, in VASP (16 atoms): 1,329 s on 32 vCPUs (Intel Xeon).", "PBEsol relaxation of the crystal, in VASP, 2 runs (16 atoms): 425 to 725 s each on 32 vCPUs (AMD EPYC, Intel Xeon).", "PBEsol relaxations along the path, in VASP, 8 runs (16 atoms): 1,251 to 1,828 s each on 32 vCPUs (AMD EPYC, Intel Xeon).", "RPBE relaxation of the crystal, in VASP, 2 runs (16 atoms): 313 to 448 s each on 32 vCPUs (AMD EPYC, Intel Xeon).", "RPBE relaxations along the path, in VASP, 8 runs (16 atoms): 1,304 to 1,871 s each on 32 vCPUs (AMD EPYC, Intel Xeon)."]}